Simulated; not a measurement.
{"material": "P4₂/mnm SnO₂(110) on Fmmm Rb₂P₃(001)", "family": "junctions of semiconductors and insulators", "design": {"substrate": "Rb2P3", "film": "SnO2", "fit": 1}, "method": "One abrupt interface between two stoichiometric slabs in vacuum, at 0 K, with the film strained to the substrate. Indices are on the axes of each space group's standard setting. Each crystal was relaxed beforehand in r²SCAN+rVV10 in VASP. The learned potential PET-MAD ranked its faces and endings, and with D3 chose the arrangement, and but for magnetic metals and some other magnets set the film's thinning and inner displacements and each slab's far face, which DFT holds as they are. r²SCAN+rVV10 in our DFT code (PAW, 480 eV, dipole correction) relaxed up to 6 Å on each side of the interface, and the same atoms of each slab alone, for up to three pairs of endings. The values are those of the pair with the highest work of separation less the cost of its two cuts, which is the potential's less what the bare slabs gain in DFT. Band edges are those of the unstrained bulk crystals in HSE06, plus any spin–orbit shift from r²SCAN in VASP, lined up by the atoms' potentials in each slab's middle, and followed to the interface along any field there.", "check_against_measurements": {"summary": "The valence offsets were compared with published measurements on 103 pairs, whatever face was measured, and the conduction offsets on 40, many of them derived from measured gaps. They were 0.91 and 0.93 eV off (root mean square). Half of the valence offsets were within 0.38 eV, but 19 missed by over 1 eV, and the worst by 3.9 eV. Sorted afterwards, those with a face that is said to be made neutral by a partly filled plane, or with a warning of a field, did no better than predicting no change, and those with a gap of over 6 eV were about 1.2 eV off. The work and the dipole are unchecked. About a fifth of the library was added after this comparison: most of its magnets, ordered alloys and semimetals, every crystal of over 24 atoms, and those with Pr, Nd or a noble gas.", "properties": {"valence offset": {"bar": "missed, with a mean error in a change of 0.92 eV, against a bar of 0.35 and 1.76 for predicting no change", "least_change_taken_as_resolved": "0.95 eV"}, "conduction offset": {"bar": "missed, with a mean error in a change of 0.70 eV, against a bar of 0.35 and 1.42 for predicting no change", "least_change_taken_as_resolved": "0.95 eV"}}}, "warnings": ["Nothing tests how far the two crystals would react in time, or whether this interface could be grown. Other faces, endings or oxygen contents can give very different values."], "caution": "Some of these results are doubtful; see the notes after them.", "substrate": {"formula": "Rb2P3", "space_group": "Fmmm", "lattice_lengths_A": [8.96, 9.588, 14.57], "face": "(001)", "cells_in_the_ending": 1, "outer_planes_before_relaxing": "Rb, P at 1.5 Å, P₂ at 2.6 Å (the cut goes through a plane of Rb₂, and leaves it partly filled, with Rb)", "on_the_relaxed_bare_face": "each element's outermost atom lies at a depth of 0.0 Å for Rb and 1.1 Å for P", "hse06_gap_eV": 1.36, "r2scan_rvv10_gap_without_spin_orbit_coupling_eV": 0.94, "spin_orbit_coupling_included": true, "bare_ionisation_energy_eV": 1.48, "bare_electron_affinity_eV": 0.12}, "film": {"formula": "SnO2", "space_group": "P4_2/mnm", "lattice_lengths_A": [4.752, 4.752, 3.205], "face": "(110)", "cells_in_the_ending": 1, "outer_planes_before_relaxing": "O, Sn₂O₂ at 1.3 Å, O at 2.6 Å", "on_the_relaxed_bare_face": "each element's outermost atom lies at a depth of 0.0 Å for O and 1.1 Å for Sn", "note": "The lattice lengths are the unstrained crystal's, and the bare levels the strained film's.", "hse06_gap_eV": 2.85, "r2scan_rvv10_gap_without_spin_orbit_coupling_eV": 1.75, "spin_orbit_coupling_included": true, "bare_ionisation_energy_eV": 9.07, "bare_electron_affinity_eV": 6.22}, "fit": "2 cells of SnO₂(110) on 1 of Rb₂P₃(001), with [1-10] along [110], in 43.0 Å² and 112 atoms; the film is strained by +4.1% and −4.2% in the plane and −0.5% along its normal", "values": {"valence_offset_eV": -3.21, "conduction_offset_eV": -1.72, "work_of_separation_J_per_m2": 0.75, "shortest_distance_across_A": 2.74, "interface_dipole_eV": 4.38, "alignment": "a broken gap (type III), with the lower conduction edge in SnO₂ and the higher valence edge in Rb₂P₃"}, "standard_errors": {"valence_offset_eV": 0.2, "conduction_offset_eV": 0.2, "interface_dipole_eV": 0.2}, "definitions": {"valence_offset_eV": "The film's valence edge less the substrate's.", "conduction_offset_eV": "The film's conduction edge less the substrate's.", "work_of_separation_J_per_m2": "The energy to part the interface into two relaxed slabs, with the film still strained.", "shortest_distance_across_A": "The shortest distance between an atom of the substrate and one of the film.", "interface_dipole_eV": "How far joining raises the film's levels against the substrate's, from where a common vacuum level puts them.", "standard_errors": "Rough allowances for tied endings, a field in a slab, charge in r²SCAN's bands or a semimetal's gap on the k-mesh. They aren't statistical, and leave out the method's own error."}, "search": ["the learned potential PET-MAD, with D3's dispersion, relaxed 32 placings, and has a work of separation of 0.94 J/m² for this one", "Rb₂P₃ ends, before relaxing and in one cell of its face, in Rb, P at 1.5 Å, P₂ at 2.6 Å (the cut goes through a plane of Rb₂, and leaves it partly filled, with Rb)", "SnO₂ ends, before relaxing and in one cell of its face, in O, Sn₂O₂ at 1.3 Å, O at 2.6 Å"], "other_endings": [], "bonding": "shortest distance across 2.74 Å (O–Rb, the film's atom first); contacts within 1.17 times their covalent radii and 0.7 Å of both atoms' shortest: O–Rb 4.7 per nm² at 2.74 Å", "structure": {"cell_A": [[6.562, 0.0, 0.0], [0.444, 6.547, 0.0], [0.0, 0.0, 64.0]], "symbols": "Rb P P P Rb Rb P P P Rb Rb P P P Rb Rb P P P Rb Rb P P P Rb Rb P P P Rb Rb P P P Rb Rb P P P Rb O Sn Sn O O O O Sn Sn O O O O Sn Sn O O O O Sn Sn O O O O Sn Sn O O O O Sn Sn O O O O Sn Sn O O O O Sn Sn O O O O Sn Sn O O O O Sn Sn O O O O Sn Sn O O O O Sn Sn O O O", "substrate_atoms": 40, "positions_from_the_learned_potential_A": [[3.28, 0.02, 6.67], [0.0, 0.01, 7.94], [5.28, 1.33, 9.04], [1.73, 5.23, 9.03], [1.94, 1.9, 10.11], [5.07, 4.66, 10.1], [1.74, 5.22, 11.18], [5.27, 1.33, 11.19], [6.56, 0.0, 12.28], [0.22, 3.27, 13.76], [3.28, -0.0, 13.76], [3.5, 3.27, 15.24], [2.24, 4.63, 16.33], [4.77, 1.92, 16.33], [5.48, 5.12, 17.4], [1.53, 1.43, 17.4], [4.77, 1.92, 18.48], [2.24, 4.63, 18.48], [3.5, 3.27, 19.57], [3.72, 6.55, 21.05], [0.22, 3.27, 21.05], [0.44, 6.55, 22.53], [5.3, 1.35, 23.62], [1.71, 5.19, 23.62], [1.97, 1.84, 24.69], [5.03, 4.7, 24.69], [1.71, 5.19, 25.76], [5.3, 1.35, 25.76], [6.56, 0.0, 26.85], [0.22, 3.27, 28.33], [3.28, 0.0, 28.33], [3.5, 3.27, 29.81], [2.23, 4.6, 30.92], [4.78, 1.94, 30.91], [5.48, 5.16, 32.11], [1.52, 1.37, 32.08], [4.75, 1.94, 33.06], [2.23, 4.59, 33.06], [3.49, 3.26, 34.15], [0.24, 3.19, 35.77], [3.49, 4.84, 57.33], [6.78, 4.84, 55.88], [3.39, 3.2, 56.18], [5.46, 3.22, 56.17], [1.33, 3.18, 56.14], [3.51, 4.84, 54.73], [6.78, 4.84, 53.9], [3.5, 4.84, 52.69], [6.67, 3.2, 52.59], [2.12, 3.24, 52.64], [4.67, 3.17, 52.63], [6.79, 4.84, 51.35], [3.5, 4.84, 50.6], [6.79, 4.84, 49.3], [3.4, 3.2, 49.3], [5.41, 3.23, 49.31], [1.38, 3.18, 49.3], [3.5, 4.84, 48.01], [6.78, 4.84, 47.26], [3.51, 4.84, 45.96], [6.68, 3.2, 45.96], [2.13, 3.23, 45.96], [4.66, 3.18, 45.96], [6.79, 4.84, 44.66], [3.5, 4.84, 43.91], [6.78, 4.85, 42.6], [3.39, 3.21, 42.69], [5.4, 3.24, 42.58], [1.38, 3.17, 42.59], [3.49, 4.84, 41.36], [6.8, 4.85, 40.53], [3.5, 4.84, 39.39], [6.67, 3.2, 39.21], [2.18, 3.23, 39.03], [4.61, 3.18, 39.09], [6.75, 4.81, 37.93], [3.27, 1.57, 57.33], [6.56, 1.57, 55.88], [3.62, 6.48, 56.18], [5.68, 6.5, 56.17], [1.55, 6.46, 56.14], [3.29, 1.56, 54.73], [6.56, 1.57, 53.9], [3.28, 1.57, 52.69], [6.89, 6.48, 52.59], [2.34, 6.51, 52.64], [4.89, 6.44, 52.63], [6.56, 1.57, 51.35], [3.28, 1.57, 50.6], [6.56, 1.57, 49.3], [3.62, 6.48, 49.3], [5.63, 6.51, 49.31], [1.6, 6.45, 49.3], [3.28, 1.57, 48.01], [6.56, 1.57, 47.26], [3.28, 1.57, 45.96], [6.9, 6.48, 45.96], [2.35, 6.51, 45.96], [4.88, 6.45, 45.96], [6.56, 1.57, 44.66], [3.28, 1.57, 43.91], [6.56, 1.57, 42.6], [3.61, 6.48, 42.69], [5.62, 6.52, 42.59], [1.61, 6.45, 42.61], [3.27, 1.57, 41.36], [6.58, 1.55, 40.54], [3.27, 1.57, 39.39], [6.89, 6.48, 39.08], [2.4, 6.49, 39.05], [4.83, 6.46, 39.09], [6.56, 1.6, 37.93]], "relaxed_positions_A": [[3.28, 0.02, 6.67], [0.0, 0.01, 7.94], [5.28, 1.33, 9.04], [1.73, 5.23, 9.03], [1.94, 1.9, 10.11], [5.07, 4.66, 10.1], [1.74, 5.22, 11.18], [5.27, 1.33, 11.19], [6.56, 0.0, 12.28], [0.22, 3.27, 13.76], [3.28, 0.0, 13.76], [3.5, 3.27, 15.24], [2.24, 4.63, 16.33], [4.77, 1.92, 16.33], [5.48, 5.12, 17.4], [1.53, 1.43, 17.4], [4.77, 1.92, 18.48], [2.24, 4.63, 18.48], [3.5, 3.27, 19.57], [3.72, 6.55, 21.05], [0.22, 3.27, 21.05], [0.44, 6.55, 22.53], [5.3, 1.35, 23.62], [1.71, 5.19, 23.62], [1.97, 1.84, 24.69], [5.03, 4.7, 24.69], [1.71, 5.19, 25.76], [5.3, 1.35, 25.76], [6.56, 0.0, 26.85], [0.22, 3.27, 28.33], [3.28, 0.0, 28.33], [3.5, 3.27, 29.81], [2.21, 4.61, 30.93], [4.79, 1.93, 30.93], [5.46, 5.15, 32.1], [1.54, 1.39, 32.08], [4.76, 1.92, 33.05], [2.23, 4.61, 33.06], [3.5, 3.26, 34.16], [0.22, 3.21, 35.71], [3.49, 4.84, 57.33], [6.78, 4.84, 55.89], [3.39, 3.2, 56.19], [5.46, 3.23, 56.18], [1.33, 3.19, 56.15], [3.51, 4.84, 54.74], [6.78, 4.84, 53.91], [3.5, 4.84, 52.7], [6.67, 3.2, 52.6], [2.12, 3.24, 52.65], [4.67, 3.17, 52.64], [6.78, 4.84, 51.36], [3.5, 4.84, 50.61], [6.79, 4.84, 49.31], [3.39, 3.21, 49.31], [5.41, 3.24, 49.31], [1.38, 3.18, 49.31], [3.5, 4.84, 48.02], [6.78, 4.84, 47.27], [3.51, 4.84, 45.97], [6.68, 3.21, 45.97], [2.13, 3.24, 45.97], [4.66, 3.18, 45.97], [6.78, 4.84, 44.67], [3.5, 4.84, 43.92], [6.78, 4.85, 42.6], [3.39, 3.21, 42.68], [5.4, 3.24, 42.61], [1.38, 3.17, 42.61], [3.5, 4.84, 41.36], [6.79, 4.85, 40.55], [3.5, 4.84, 39.39], [6.67, 3.21, 39.2], [2.17, 3.23, 39.09], [4.62, 3.18, 39.13], [6.77, 4.81, 37.93], [3.27, 1.57, 57.33], [6.56, 1.57, 55.89], [3.62, 6.48, 56.19], [5.68, 6.5, 56.18], [1.55, 6.46, 56.15], [3.29, 1.56, 54.74], [6.56, 1.57, 53.91], [3.28, 1.57, 52.7], [6.89, 6.48, 52.6], [2.34, 6.51, 52.65], [4.89, 6.45, 52.64], [6.56, 1.57, 51.36], [3.28, 1.57, 50.61], [6.56, 1.57, 49.31], [3.62, 6.48, 49.31], [5.63, 6.51, 49.31], [1.6, 6.45, 49.31], [3.28, 1.57, 48.02], [6.56, 1.57, 47.27], [3.28, 1.57, 45.97], [6.9, 6.48, 45.97], [2.35, 6.51, 45.97], [4.88, 6.45, 45.97], [6.56, 1.57, 44.67], [3.28, 1.57, 43.92], [6.56, 1.57, 42.6], [3.61, 6.48, 42.68], [5.62, 6.51, 42.62], [1.61, 6.44, 42.63], [3.27, 1.57, 41.36], [6.57, 1.56, 40.55], [3.28, 1.57, 39.39], [6.9, 6.48, 39.07], [2.39, 6.5, 39.09], [4.84, 6.46, 39.11], [6.57, 1.6, 37.93]], "largest_force_eV_per_A": 0.018}, "notes_on_the_results": {"warnings": ["Rb₂P₃'s bare levels, and so the dipole, are those of its partly filled plane, and may be far from a real surface's. So may the line-up, where the crystals hardly bond.", "The slab of SnO₂ carries a field, by which its levels are put 0.21 eV lower at the interface than in its middle. The values are less sure for that.", "In r²SCAN's narrower gaps the two crystals' bands overlap, so charge that passes between them may make the offsets too small."]}, "run_times": ["structure search with the learned potential PET-MAD and D3 (112 atoms): 290 s on 16 vCPUs (Intel Xeon).", "r²SCAN+rVV10 potentials and edges of a bulk crystal in our DFT code, 2 runs (6 to 10 atoms): 6 to 9 s each on 16 vCPUs (Intel Xeon).", "HSE06 band edges of a bulk crystal in our DFT code, 2 runs (6 to 10 atoms): 5 to 11 s each on 16 vCPUs (AMD EPYC).", "r²SCAN+rVV10 relaxation of a slab in our DFT code, 3 runs (40 to 112 atoms): 129 to 588 s each on 16 vCPUs (Intel Xeon).", "r²SCAN+rVV10 single point of a slab in our DFT code, 3 runs (40 to 112 atoms): 74 to 257 s each on 16 vCPUs (Intel Xeon)."]}